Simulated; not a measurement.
{"property": "local vibrational modes of a defect", "host": "zinc-blende GaAs", "formula": "GaAs", "defect": "N on a site of As paired with Si on a site of As", "symbol": "N_As–Si_As", "charge": "-1", "space_group_of_the_host": "F-43m", "series": ["Local modes of N on a site of As paired with another defect, in zinc-blende GaAs", "Local modes of N_As–Si_As in zinc-blende GaAs, by charge", "Local modes of N_As–Si_As(-1) across hosts"], "method": "Every value is calculated by DFT, and not measured, in the plane-wave PAW program VASP 6.6.1, and is in the meta-GGA r²SCAN unless it's under another method's name. The cell has 64 sites, on the lattice of r²SCAN in our DFT code, with a shifted 2×2×2 k-mesh, a cutoff of 500 eV and the PAW files As_GW, Ga_d_GW, N_GW_new and Si. Its charge has a uniform background, and its forces no correction for that. Each run began with a rough one in PBEsol, from neutral atoms, whose mismatch in charge can set off a BRMIX warning there. The form and spin that it starts from were the lowest at this charge in HSE06, in a search of many sites, shapes and spins in our DFT code, on an earlier build, in which this charge is stable for some Fermi levels. That leaves out states whose carrier spreads into the host's bands. Such a search misses a lower form in about 4% of cases. r²SCAN relaxed that start, and moved each light atom (N#1 and Si#2) by ±0.02 Å along three axes. The other force constants began as the perfect supercell's in r²SCAN, with guessed springs for new bonds. Those that a local mode needs were then calculated, by further moves along it, until at least 95% of it lay along calculated moves. That analysis is by our own code. To compare methods, r²SCAN, the screened hybrid HSE06 and the GGAs PBEsol and RPBE were each set to relax the defect in a cell of 64 sites with one k-point, and to move it there along the highest of those modes, up to three (only the highest of a degenerate set), allowing for a small change in their shape. All keep that one lattice. Each method's own would change its values. There is no dispersion term, spin–orbit coupling, temperature or zero-point expansion of the lattice.", "lab_check": "For modes of heavier atoms, r²SCAN passed a check against 45 measured lines in semiconductors, with none in an oxide. It found no mode for one. Its harmonic values of the rest were 2.0% off on average and 9% at worst, and its changes between defects in one host were 8% off, with the right sign in 269 of the 270 that were over 3%. HSE06 was about 2% off, and PBEsol and RPBE 3 to 4% too low. Over both H and heavier atoms, 45 isotope shifts were 4.6% off. Most of the measured lines were read in abstracts, reviews and tables, and no mode in a gap of the host's bands was among them.", "known_error": "No larger cell was tried in this host. In silicon, a cell of this size with this k-mesh mostly gave wavenumbers up to 3% lower than one of 216 sites, and another structure for H beside Pt or Ag. Harder PAW files at 950 eV changed 115 defects' modes by 0.5% on average and 7% at most. Moving every atom changed three defects' by at most 0.2%. A mode near a band's edge can count as local in one cell and not in another, and one can be missed if it's weakly localised, above all in a gap, or if it lies mostly on a displaced neighbour. Under 1,000 cm⁻¹ HSE06's values, which come from its forces, are now and then rough. ", "definitions": "A local mode here lies outside the perfect crystal's phonon bands (over 1% above their top, or in a gap and 2.5% clear of them), and has at least 30% of its kinetic energy on the light atoms and their neighbours. The defect's other atoms may have modes of their own, which are given apart, and only where they were calculated and lie over 2% above the bands. The point group is that of the atoms within about 3 Å of the defect, to 0.05 Å. Modes that it makes degenerate are given as one, at their mean, since the cell's shape and its k-points can split them, and can lower the point group too. Wavenumbers are harmonic unless they're called anharmonic, and are for each element's commonest isotope. Whether a mode shows in infrared absorption or Raman scattering isn't calculated. A light atom's force constants and own wavenumbers are with every other atom held, along its three principal axes, and aren't lines of a spectrum. Its quartiles are those of the wavenumbers among which its kinetic energy along that axis is shared once all atoms move. Inside the host's bands these are rough, since they rest mostly on the perfect crystal's force constants, and are no sharp lines. A small v is a vacancy.", "structure_in_r²SCAN": {"shape": "One N lies on a 4-fold site of As, with 4 Ga at 2.06 to 2.12 Å. One Si lies on a 4-fold site of As, with 4 Ga at 2.37 to 2.42 Å. Those two atoms are 3.92 Å apart.", "point_group": "Cs", "atoms_Å": {"N#1": "0.000 0.000 0.000", "Si#2": "-2.773 -2.774 0.003", "Ga#3": "1.184 1.184 -1.206", "Ga#4": "-1.215 1.187 1.198", "Ga#5": "1.188 -1.215 1.198", "Ga#6": "-1.262 -1.263 -1.140", "Ga#7": "-4.210 -1.472 1.366", "Ga#8": "-1.470 -4.211 1.366", "Ga#9": "-4.166 -4.165 -1.387"}, "largest_force_left_eV/Å": 0.007}, "electrons_in_r²SCAN": {"net_spin_μB": 0, "least_gap_within_one_spin_at_the_k_point_eV": 1.29, "energies_of_other_net_spins_above_it_unrelaxed_with_64_sites_and_one_k_point_eV": {"2 μB": 1.3}}, "top_of_the_host's_phonon_bands_in_r²SCAN": "285 cm⁻¹, from the force constants of a perfect cell of 216 sites. Those lack the long-range field of the longest longitudinal optical waves, which may lie higher, or in a gap. Without that field a gap among the optical bands can also close, and a mode in it then isn't listed.", "local_modes": [{"r²SCAN_wavenumber_cm⁻¹": 466, "degeneracy": 1, "lies": "63% above the host's phonon bands", "shares_of_its_kinetic_energy": {"N#1": 0.93, "Ga#3": 0.03}, "moves_for_a_longest_of_1": {"N#1": "-0.53 -0.53 0.66", "Si#2": "0.01 0.01 0.07", "Ga#3": "0.04 0.04 -0.05"}, "changes_of_bonds_with_those_moves": {"N#1–Ga#3": 1.07, "N#1–Ga#4": -0.41, "N#1–Ga#5": -0.41, "N#1–Ga#6": -0.3}, "direction_of_N#1's_move": "6° from a ⟨111⟩ direction", "isotopes_in_r²SCAN": [{"change": "¹⁵N in place of ¹⁴N at N#1", "wavenumber_cm⁻¹": 452, "shift_cm⁻¹": -14.6}], "by_method_with_64_sites_and_one_k_point_cm⁻¹": {"r²SCAN": 471, "HSE06": 480, "PBEsol": 459, "RPBE": 463}, "methods'_range_as_%_of_their_mean": 4.3}, {"r²SCAN_wavenumber_cm⁻¹": 450, "degeneracy": 1, "lies": "58% above the host's phonon bands", "shares_of_its_kinetic_energy": {"N#1": 0.94}, "moves_for_a_longest_of_1": {"N#1": "0.70 -0.71 0.00", "Ga#4": "-0.04 0.04 0.02", "Ga#5": "-0.04 0.04 -0.02"}, "changes_of_bonds_with_those_moves": {"N#1–Ga#4": 0.88, "N#1–Ga#5": -0.87}, "direction_of_N#1's_move": "0° from a ⟨110⟩ direction", "isotopes_in_r²SCAN": [{"change": "¹⁵N in place of ¹⁴N at N#1", "wavenumber_cm⁻¹": 436, "shift_cm⁻¹": -14.3}], "by_method_with_64_sites_and_one_k_point_cm⁻¹": {"r²SCAN": 448, "HSE06": 456, "PBEsol": 435, "RPBE": 440}, "methods'_range_as_%_of_their_mean": 4.8}, {"r²SCAN_wavenumber_cm⁻¹": 426, "degeneracy": 1, "lies": "49% above the host's phonon bands", "shares_of_its_kinetic_energy": {"N#1": 0.93}, "moves_for_a_longest_of_1": {"N#1": "0.46 0.46 0.76", "Si#2": "0.00 0.00 -0.07", "Ga#4": "-0.01 -0.03 -0.04", "Ga#5": "-0.03 -0.01 -0.04", "Ga#6": "-0.03 -0.03 -0.02"}, "changes_of_bonds_with_those_moves": {"N#1–Ga#4": -0.46, "N#1–Ga#5": -0.47, "N#1–Ga#6": 1.01}, "direction_of_N#1's_move": "14° from a ⟨111⟩ direction", "isotopes_in_r²SCAN": [{"change": "¹⁵N in place of ¹⁴N at N#1", "wavenumber_cm⁻¹": 413, "shift_cm⁻¹": -13.3}], "by_method_with_64_sites_and_one_k_point_cm⁻¹": {"r²SCAN": 429, "HSE06": 436, "PBEsol": 421, "RPBE": 423}, "methods'_range_as_%_of_their_mean": 3.5}, {"r²SCAN_wavenumber_cm⁻¹": 395, "degeneracy": 1, "lies": "38% above the host's phonon bands", "shares_of_its_kinetic_energy": {"Si#2": 0.79, "Ga#8": 0.1, "Ga#7": 0.1}, "moves_for_a_longest_of_1": {"Si#2": "-0.71 0.71 0.00", "Ga#7": "0.14 -0.13 -0.12", "Ga#8": "0.13 -0.14 0.12"}, "changes_of_bonds_with_those_moves": {"Si#2–Ga#7": -1.04, "Si#2–Ga#8": 1.04}, "direction_of_Si#2's_move": "0° from a ⟨110⟩ direction", "isotopes_in_r²SCAN": [{"change": "³⁰Si in place of ²⁸Si at Si#2", "wavenumber_cm⁻¹": 384, "shift_cm⁻¹": -10.5}]}, {"r²SCAN_wavenumber_cm⁻¹": 376, "degeneracy": 1, "lies": "32% above the host's phonon bands", "motion": "It mainly stretches Ga#9–Si#2.", "shares_of_its_kinetic_energy": {"Si#2": 0.77, "Ga#9": 0.1, "Ga#7": 0.05, "Ga#8": 0.05}, "moves_for_a_longest_of_1": {"N#1": "0.14 0.14 0.00", "Si#2": "0.37 0.38 0.85", "Ga#7": "0.08 -0.09 -0.10", "Ga#8": "-0.09 0.08 -0.10", "Ga#9": "-0.13 -0.13 -0.15"}, "changes_of_bonds_with_those_moves": {"N#1–Ga#3": -0.17, "N#1–Ga#6": 0.21, "Si#2–Ga#7": -0.62, "Si#2–Ga#8": -0.62, "Si#2–Ga#9": 1.15}, "direction_of_Si#2's_move": "23° from a ⟨111⟩ direction", "isotopes_in_r²SCAN": [{"change": "³⁰Si in place of ²⁸Si at Si#2", "wavenumber_cm⁻¹": 367, "shift_cm⁻¹": -9.8}]}, {"r²SCAN_wavenumber_cm⁻¹": 370, "degeneracy": 1, "lies": "30% above the host's phonon bands", "motion": "It mainly stretches Ga#6–Si#2.", "shares_of_its_kinetic_energy": {"Si#2": 0.79, "Ga#6": 0.12, "Ga#7": 0.03, "Ga#8": 0.03, "Ga#9": 0.02}, "moves_for_a_longest_of_1": {"N#1": "0.09 0.09 0.02", "Si#2": "-0.61 -0.61 0.51", "Ga#6": "0.15 0.15 -0.12", "Ga#7": "0.08 -0.05 -0.07", "Ga#8": "-0.05 0.08 -0.07", "Ga#9": "0.07 0.07 0.05"}, "changes_of_bonds_with_those_moves": {"N#1–Ga#3": -0.11, "Si#2–Ga#7": -0.44, "Si#2–Ga#8": -0.44, "Si#2–Ga#9": -0.52, "Si#2–Ga#6": 1.25}, "direction_of_Si#2's_move": "5° from a ⟨111⟩ direction", "isotopes_in_r²SCAN": [{"change": "³⁰Si in place of ²⁸Si at Si#2", "wavenumber_cm⁻¹": 360, "shift_cm⁻¹": -9.8}]}], "light_atoms_in_r²SCAN": [{"atom": "N#1", "neighbours_Å": {"Ga#3": 2.064, "Ga#4": 2.079, "Ga#5": 2.079, "Ga#6": 2.118}, "principal_axes": [{"axis": "-0.53 -0.53 0.67", "force_constant_eV/Å²": 10.6, "own_wavenumber_cm⁻¹": 453, "quartiles_cm⁻¹": [470, 470, 470]}, {"axis": "-0.70 0.71 0.00", "force_constant_eV/Å²": 9.9, "own_wavenumber_cm⁻¹": 438, "quartiles_cm⁻¹": [450, 450, 450]}, {"axis": "0.47 0.47 0.75", "force_constant_eV/Å²": 8.86, "own_wavenumber_cm⁻¹": 415, "quartiles_cm⁻¹": [430, 430, 430]}]}, {"atom": "Si#2", "neighbours_Å": {"Ga#7": 2.37, "Ga#8": 2.37, "Ga#9": 2.41, "Ga#6": 2.423}, "principal_axes": [{"axis": "-0.71 0.71 0.00", "force_constant_eV/Å²": 13.1, "own_wavenumber_cm⁻¹": 357, "quartiles_cm⁻¹": [390, 390, 390]}, {"axis": "0.45 0.45 0.77", "force_constant_eV/Å²": 12.0, "own_wavenumber_cm⁻¹": 342, "quartiles_cm⁻¹": [380, 380, 380]}, {"axis": "0.54 0.54 -0.64", "force_constant_eV/Å²": 11.6, "own_wavenumber_cm⁻¹": 335, "quartiles_cm⁻¹": [370, 370, 370]}]}], "bonds_by_method_with_64_sites_and_one_k_point_Å": {"mean from N#1 to Ga#3, Ga#4, Ga#5 and Ga#6": {"r²SCAN": 2.085, "HSE06": 2.077, "PBEsol": 2.074, "RPBE": 2.083}, "mean from Si#2 to Ga#7, Ga#8, Ga#9 and Ga#6": {"r²SCAN": 2.393, "HSE06": 2.396, "PBEsol": 2.394, "RPBE": 2.387}}, "host_crystal": {"primitive_cell_Å": ["2.8340 -2.8341 0.0000", "-2.8340 0.0000 -2.8340", "2.8340 2.8341 0.0000"], "supercell_matrices": {"64 sites": [[2, 4, 2], [2, 0, 2], [2, 0, -2]]}}, "run_times": ["r²SCAN relaxation, force constants and local modes, in VASP, in the small cell, on a 2×2×2 k-mesh (64 atoms): 8,770 s on 32 vCPUs (AMD EPYC).", "r²SCAN relaxation and displacements, in VASP, in the small cell (64 atoms): 928 s on 16 vCPUs (AMD EPYC).", "HSE06 relaxation and displacements, in VASP, in the small cell (64 atoms): 2,840 s on 32 vCPUs (AMD EPYC).", "PBEsol relaxation and displacements, in VASP, in the small cell (64 atoms): 833 s on 16 vCPUs (AMD EPYC).", "RPBE relaxation and displacements, in VASP, in the small cell (64 atoms): 358 s on 16 vCPUs (AMD EPYC).", "r²SCAN single point at another spin, in VASP, in the small cell (64 atoms): 126 s on 32 vCPUs (Intel Xeon)."]}